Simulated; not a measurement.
{"formula": "EuMgSi2O6", "space_group": "C2/c", "property": "effective masses", "method": {"name": "r²SCAN without spin–orbit coupling or phonons, as the bare bands' conductivity masses, averaged over each edge's carriers at 300 K", "program": "The DFT code and BoltzTraP2 26.3.1", "known_error": "We have no test on magnets or on bands as narrow as its holes', whose masses depend strongly on the functional, and whose real carriers often hop as small polarons."}, "notes": ["A carrier's mass is the harmonic mean over directions.", "The distance to the next band is the least at one k-point, among the states within 0.1 eV of the edge.", "A density-of-states mass is that of one band with both spins which would hold as many carriers.", "Spin–orbit coupling on its heavy atoms can change the masses markedly.", "The moments are held in their order, which a real crystal may have lost at 300 K. Another order, even of nearly the same energy, can halve or double a heavy mass.", "Values are capped at 50 mₑ. A heavier mass is only rough, and the interpolation's noise can make it far too light.", "r²SCAN puts europium's filled 4f states too high, so the holes here may be theirs where a real crystal's aren't.", "Coordinates of k are in the reciprocal axes of the conventional cell.", "The remaining notes are on the crystal's structure and ground state.", "r²SCAN can make the volume of a compound of divalent Eu 5% too small.", "r²SCAN puts europium's filled 4f states too high, so the real gap may be much wider than r²SCAN's.", "r²SCAN can choose the wrong magnetic order, or give one to a crystal that really has none."], "caution": "Some of these results are doubtful; see the notes after them.", "structure": {"cell": {"a": 9.834, "b": 9.176, "c": 5.292, "beta": 104.86}, "sites": [["Eu", "4e", 0, 0.1945, 0.25], ["Mg", "4e", 0, 0.5923, 0.25], ["Si", "8f", 0.2177, 0.0915, 0.7862], ["O", "8f", 0.114, 0.4198, 0.136], ["O", "8f", 0.1444, 0.2457, 0.7074], ["O", "8f", 0.1551, 0.0147, 0.0201]], "relaxed_in": "r²SCAN", "starting_structure": "a guess, made by putting other elements into another crystal's structure, and relaxing or resizing it with learned potentials"}, "values": {"electron_mass_mₑ": 0.43, "electron_masses_by_direction_mₑ": {"at 12° from [10−1]": 0.4, "across that direction": 0.45}, "electron_density_of_states_mass_mₑ": 0.27, "effective_density_of_conduction_states_at_300_K_per_cm3": 3.5e+18, "conduction_bottom_at": "Γ", "distance_to_the_next_conduction_band_of_its_spin_eV": 1.53, "distance_to_the_conduction_bottom_of_the_other_spin_eV": 0.23, "hole_mass_mₑ": "over 50", "hole_masses_by_direction_mₑ": {"at 15° from the normal to the ab plane": "over 50", "at 15° from a": "over 50", "along b": "over 50"}, "hole_density_of_states_mass_mₑ": "over 50", "valence_top_at": "zone-boundary point k = (1, 0, 0)", "distance_to_the_next_valence_band_of_its_spin_eV": 0.0, "distance_to_the_valence_top_of_the_other_spin_eV": "over 3"}, "ground_state": {"method": "r²SCAN", "program": "dft", "energy_above_hull_meV_per_atom": 0, "magnetic_order": "ferromagnetic", "kind_of_order_is_decided_in_this_method": false}, "notes_on_the_results": {"notes": ["Holes, whose edge lies at the zone-boundary point k = (1, 0, 0): 290 mₑ at 15° from the normal to the ab plane, 470 at 15° from a and 1400 along b, with a harmonic mean of 480. Their density-of-states mass, that of one band with both spins which would hold as many carriers as all their valleys do, is 57 mₑ. At the edge's own wavevector, the next band of its spin lies 0.01 eV lower. Among the states within 0.1 eV of the edge, that vertical distance falls to zero. The other spin's edge lies about 4.91 eV lower.", "HSE06 puts the valence top near k = (0.04, 0, 0.3), so the holes' masses may differ from these.", "The gap of these bands, 0.75 eV, is well under HSE06's, 2.89, so their edges may be other states than the real ones, or have other shapes.", "The interpolation failed our checks on a uniform k-mesh of 252 points, so these masses are from one of 726, with any finer points near the band edges.", "A check of the slopes at some points suggests that the interpolation makes the holes about 9% too heavy.", "The remaining notes are on the crystal's structure and ground state.", "The magnetic order is undecided, since the lowest states are too close to rank with confidence.", "The gap depends on the order: in r²SCAN and on the same k-points, another state, with opposed spins and no net moment, has a gap that is 0.11 eV wider."]}, "run_times": {"this_property": ["r²SCAN single point with band energies, 12 runs (20 atoms, 180 k-points, spin-polarised): from 11 s (bands at 1 k-point) to 56 s (bands at 320 k-points) on 16 vCPUs, summing to 6.3 min.", "BoltzTraP2, band interpolation and Boltzmann transport, 2 runs (20 atoms, 16 bands): 7 s (249 irreducible k-points) and 16 s (633 irreducible k-points) on 4 vCPUs (AMD EPYC).", "Together these used 1.7 vCPU-hours."]}}